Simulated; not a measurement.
{"subject": "The ideal tensile strength of the Σ5 (210)[001] symmetric tilt boundary of Cu (fcc), with C as an interstitial", "series": ["Tensile strength of the Σ5 (210)[001] symmetric tilt boundary of Cu (fcc) with guests, at 7.0 atoms per nm²", "Tensile strength of grain boundaries of Cu (fcc) with C"], "method": "Plane-wave PAW DFT in VASP 6.6.1 (our patched build, which its runs name), at 0 K, without vibrations or spin–orbit coupling. A periodic bicrystal is stretched along its boundaries' normal, with its width held at the bulk's and no shear strain, and its atoms are relaxed at each step. The strength is the highest normal stress on that path. r²SCAN, PBEsol and RPBE each have a path of their own, on their own lattice and with their own random shaking. The cell is too small for a crack or a dislocation to start locally, so this is an ideal strength, far above a real one. The cell has 30 sites, is 3.6 Å across at its narrowest, and has two equivalent boundaries about 12 Å apart. Their starting form was proposed by a search on potentials, relaxed by DFT in our DFT code, and scaled to VASP's lattice. Strains count from that clean cell's height. Each boundary has one C atom for every 0.14 nm², started at the site that was lowest for it in a wider cell, though another may be lower at this coverage. Whether so much would gather there isn't tested. A large guest's path starts compressed, and that of a small one on a site may start stretched. The clean boundary is pulled in the same cell, which may be wider than its smallest repeat, and so weaker. The steps are of 3% strain, until the stress has fallen by a fifth, or for three steps after its highest. A bicrystal goes on past such a fall while it has slid more than it has opened, and for up to six steps after its highest while its stress is rising again. Two more, of 1.5% and 0.75%, then start from the highest point so far, and from any earlier peak that it fell a fifth from. Each step's start is shaken by 0.02 Å, and relaxed without symmetry, by an optimiser of ours, to 0.008 eV/Å, or until its stress is 30% under the highest. So a stress that is marked as not fully relaxed shows only where we stopped, and might have fallen to nothing. No test for saddles follows, and the highest point usually lies slightly past an instability. The datasets are C and Cu, the cutoff is 520 eV, and the Gaussian smearing is 0.15 eV. The bicrystal's mesh is 9×7×1. Stresses are corrected for the basis's own (Pulay) stress, which was found from the bulk's energies, and is +0.1 GPa in r²SCAN. The k-points that are listed for the lattice's runs are counted before the crystal's symmetry reduced them. The paths have no spin.", "known_errors": "In our tests, other shaking and a finer k-mesh changed 15 strengths of six boundaries by a median 2%, but one by over 10% (Cu with Bi), and moved Cu's stresses before the peak by up to 9% of its strength, and Al's by about 5%. Merely rerunning an Ir boundary that rearranges changed its strength by up to 12%. Doubling the cell's narrow side lowered the strength of Mo's Σ5 (310) by 11%, and made the Σ3 (111) of Mo and W give way sooner too, but didn't change that of NiAl's Σ5 (310). A second code, our DFT code, with the unstretched cell's height and shear relaxed, gave seven r²SCAN strengths from 5% lower to 0.5% higher. ", "lab_check": "This sort passed its lab check, of the sign of a guest's effect in metals, but with no margin. By the median of two or three boundaries, r²SCAN had the right sign for 36 of 37 pairs of guest and metal that mechanical tests find embrittled, and for 4 of 6 that they find strengthened. Three of those six changes are within 2% of zero, and it wrongly has Th weaken Ir by about 30%. Two more pairs had too few values. Most of the measurements are loose, and the strengths' sizes are unchecked.", "the_clean_boundary": {"strain_percent_and_stress_GPa": {"r²SCAN": [[0.0, 0.1], [3.0, 5.1], [6.0, 9.4], [9.0, 12.8], [12.0, 15.6], [15.0, 17.8], [18.0, 19.5], [18.75, 12.2, "not fully relaxed"], [19.5, 12.2, "not fully relaxed"], [21.0, 13.0, "not fully relaxed"]], "PBEsol": [[0.0, 0.3], [3.0, 5.4], [6.0, 9.8], [9.0, 13.4], [12.0, 16.2], [15.0, 18.5], [18.0, 20.3], [21.0, 21.4], [21.75, 13.9, "not fully relaxed"], [22.5, 15.0, "not fully relaxed"], [24.0, 14.7, "not fully relaxed"]], "RPBE": [[0.0, -0.1], [3.0, 3.8], [6.0, 7.2], [9.0, 9.7], [12.0, 11.8], [15.0, 13.5], [18.0, 14.9], [18.75, 10.4, "not fully relaxed"], [19.5, 9.7, "not fully relaxed"], [21.0, 10.0, "not fully relaxed"]]}, "strength_GPa": {"r²SCAN": 19.5, "PBEsol": 21.4, "RPBE": 14.9}, "r²SCAN_at_the_highest_stress": {"mean_sideways_stress_GPa": 13.4, "shear_stress_on_the_plane_GPa": 0.0}, "r²SCAN_structures": {"most_stretched_bond": {"atoms": "Cu–Cu", "length_A": {"at_0_percent": 2.66, "at_the_highest_stress": 3.3}, "its_nearer_atom_from_a_boundary_A": 0.0}, "roomiest_hole": {"at_0_percent": {"radius_to_the_nearest_nucleus_A": 2.0, "that_atom's_first_distance_from_a_boundary_A": 2}, "at_the_highest_stress": {"radius_to_the_nearest_nucleus_A": 2.3, "that_atom's_first_distance_from_a_boundary_A": 0}, "at_21_percent_not_fully_relaxed": {"radius_to_the_nearest_nucleus_A": 2.9, "that_atom's_first_distance_from_a_boundary_A": 0}}, "largest_sideways_slip_between_neighbours_A": {"at_the_highest_stress": 0.1, "at_21_percent_not_fully_relaxed": 1.3}}}, "the_boundary_with_C": {"strain_percent_and_stress_GPa": {"r²SCAN": [[0.0, -2.7], [3.0, 4.0], [6.0, 9.3], [9.0, 13.4], [12.0, 16.3], [15.0, 18.6], [18.0, 20.1], [19.5, 20.7], [20.25, 16.2], [21.0, 15.3], [24.0, 12.6, "not fully relaxed"]], "PBEsol": [[0.0, -2.4], [3.0, 4.4], [6.0, 9.9], [9.0, 14.0], [12.0, 17.0], [15.0, 19.2], [18.0, 20.9], [21.0, 22.0], [24.0, 22.8], [25.5, 23.0], [26.25, 15.0, "not fully relaxed"], [27.0, 15.4, "not fully relaxed"]], "RPBE": [[0.0, -1.5], [3.0, 3.6], [6.0, 7.6], [9.0, 10.6], [12.0, 12.8], [12.75, 13.3], [13.5, 10.7], [15.0, 8.9, "not fully relaxed"], [18.0, 10.7], [21.0, 11.9], [24.0, 10.7]]}, "strength_GPa": {"r²SCAN": 20.7, "PBEsol": 23.0, "RPBE": 13.3}, "r²SCAN_at_the_highest_stress": {"mean_sideways_stress_GPa": 14.6, "shear_stress_on_the_plane_GPa": 0.0}, "r²SCAN_structures": {"most_stretched_bond": {"atoms": "Cu–Cu", "length_A": {"at_0_percent": 2.57, "at_the_highest_stress": 3.11}, "its_nearer_atom_from_a_boundary_A": 1.7}, "roomiest_hole": {"at_0_percent": {"radius_to_the_nearest_nucleus_A": 1.8, "that_atom's_first_distance_from_a_boundary_A": 0}, "at_the_highest_stress": {"radius_to_the_nearest_nucleus_A": 1.8, "that_atom's_first_distance_from_a_boundary_A": 6}, "at_24_percent_not_fully_relaxed": {"radius_to_the_nearest_nucleus_A": 2.4, "that_atom's_first_distance_from_a_boundary_A": 3}}, "largest_sideways_slip_between_neighbours_A": {"at_the_highest_stress": 0.1, "at_24_percent_not_fully_relaxed": 1.9}}}, "result": {"strength_GPa": {"r²SCAN": 20.7, "PBEsol": 23.0, "RPBE": 13.3}, "change_from_the_clean_boundary_percent": {"r²SCAN": 6.0, "PBEsol": 7.5, "RPBE": -10.7}, "agreement": "The methods span 42% of the highest strength. In RPBE it's weaker than the clean boundary. In r²SCAN and PBEsol it's within 10% of the clean boundary, which is too close to tell."}, "structure": {"about": "The bicrystal at its highest stress, relaxed in r²SCAN, in Cartesian Å. Its boundaries began near 0.5 and 0.0 of its height.", "cell": [[3.582, 0.0, 0.0], [-1.791, 4.005, 0.0], [0.0, 0.0, 29.555]], "atoms": ["Cu 0.87 -0.15 29.55", "Cu 0.90 2.31 1.25", "Cu 2.70 0.76 1.99", "Cu -0.88 3.20 3.13", "Cu 0.91 1.59 4.04", "Cu 0.91 3.99 4.99", "Cu -0.88 2.40 5.97", "Cu 0.91 0.80 6.89", "Cu 0.91 3.22 7.87", "Cu 2.70 1.62 8.80", "Cu 0.91 0.02 9.78", "Cu 0.91 2.42 10.74", "Cu 2.71 0.82 11.64", "Cu -0.88 3.24 12.79", "Cu 0.92 1.70 13.53", "Cu 0.87 4.16 14.78", "Cu 0.88 1.69 16.03", "Cu -0.90 3.24 16.76", "Cu 2.68 0.81 17.91", "Cu 0.89 2.41 18.81", "Cu 0.89 0.01 19.77", "Cu 2.68 1.61 20.74", "Cu 0.89 3.20 21.67", "Cu 0.89 0.79 22.65", "Cu -0.90 2.39 23.58", "Cu 0.89 3.99 24.56", "Cu 0.89 1.59 25.52", "Cu -0.90 3.19 26.42", "Cu 2.69 0.76 27.57", "Cu 0.89 2.31 28.30", "C 2.74 2.24 14.77", "C -0.83 1.77 0.00"]}, "run_times": ["r²SCAN stresses of the perfect crystal, for its lattice, in VASP (1 atoms): 134 s on 16 vCPUs (AMD EPYC).", "PBEsol stresses of the perfect crystal, for its lattice, in VASP (1 atoms): 50 s on 16 vCPUs (AMD EPYC).", "RPBE stresses of the perfect crystal, for its lattice, in VASP (1 atoms): 94 s on 16 vCPUs (AMD EPYC).", "r²SCAN relaxation in VASP, 21 runs (30 to 32 atoms): 1,082 to 10,938 s each on 32 vCPUs (AMD EPYC, Intel Xeon).", "PBEsol relaxation in VASP, 23 runs (30 to 32 atoms): 492 to 3,262 s each on 32 vCPUs (AMD EPYC, Intel Xeon).", "RPBE relaxation in VASP, 21 runs (30 to 32 atoms): 512 to 10,685 s each on 32 vCPUs (AMD EPYC, Intel Xeon)."]}